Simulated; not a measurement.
{"series": "Diffusion of Cu in place of Si, with one Si vacancy, along grain boundaries of MoSi2 (C11b)", "what_changes": "the boundary", "about": "These values are gathered from the members' own records, and the series may have further members that aren't given here. A pair of members is compared in the methods that have both. The methods disagree on it if two put it in opposite orders, each by more than any stated margin, and it's otherwise too close to tell if one is within that margin. Signs are counted likewise. A percentage is null where the mean size is within the margin. Agreement between methods doesn't show that they're right.", "quantities": [{"quantity": "migration barrier in the easiest direction, in eV", "methods_and_checks": ["r²SCAN forms and saddles in the DFT code, from a learned potential's search, with the other methods as single points on those structures, scaled to their own lattices. They're at 0 K, with one defect in a small periodic cell. Each migration barrier counts from the lowest state in its own cell, so a boundary that binds the mover can have a higher one than the crystal and still carry more. A migration barrier leaves out the cost of forming the defect. Antisites weren't sought beside a guest, while one of the host's own defects stands for any small group that was found with that atom less or more. Too few measurements could be compared to pass or fail our migration barriers in conducting compounds. The mean error of r²SCAN was 1.56 eV for 3 loosely measured activation energies of guests in films of TiN (205% of their size, with all of ours too high). Such measurements disagree widely, and a film may have open gaps between its grains."], "members": [{"member": "(103)[010] symmetric tilt boundary", "r²SCAN": 1.95, "PBEsol": 1.74, "RPBE": 1.69}, {"member": "(211) twin boundary", "r²SCAN": 1.5, "PBEsol": 1.37, "RPBE": 1.41}, {"member": "(112)[1-10] symmetric tilt boundary", "r²SCAN": 1.45, "PBEsol": 1.62, "RPBE": 1.4}, {"member": "(114)[1-10] symmetric tilt boundary", "r²SCAN": 1.69, "PBEsol": 1.66, "RPBE": 1.55}], "agreement": {"margin": 0.05, "all methods": {"on_each_member's_sign": {"agree": 4, "disagree": 0}, "on_each_pair's_order": {"agree": 4, "disagree": 0, "too_close_to_tell": 2}}, "PBEsol against r²SCAN": {"on_each_member's_sign": {"agree": 4, "disagree": 0}, "on_each_pair's_order": {"agree": 4, "disagree": 0, "too_close_to_tell": 2}, "mean_difference": -0.05, "mean_absolute_difference_as_percent_of_the_mean_size": 8.2, "mean_absolute_difference_in_changes_between_members_as_percent_of_their_mean_size": 73.4}, "RPBE against r²SCAN": {"on_each_member's_sign": {"agree": 4, "disagree": 0}, "on_each_pair's_order": {"agree": 5, "disagree": 0, "too_close_to_tell": 1}, "mean_difference": -0.135, "mean_absolute_difference_as_percent_of_the_mean_size": 8.2, "mean_absolute_difference_in_changes_between_members_as_percent_of_their_mean_size": 40.2}}}, {"quantity": "segregation energy of the lowest state, in eV (negative where it's bound)", "methods_and_checks": [{"for": ["(103)[010] symmetric tilt boundary", "(211) twin boundary", "(114)[1-10] symmetric tilt boundary"], "about": "r²SCAN forms and saddles in the DFT code, from a learned potential's search, with the other methods as single points on those structures, scaled to their own lattices. They're at 0 K, with one defect in a small periodic cell. Each migration barrier counts from the lowest state in its own cell, so a boundary that binds the mover can have a higher one than the crystal and still carry more. A migration barrier leaves out the cost of forming the defect. Antisites weren't sought beside a guest, while one of the host's own defects stands for any small group that was found with that atom less or more. Too few measurements could be compared to pass or fail our migration barriers in conducting compounds. The mean error of r²SCAN was 1.56 eV for 3 loosely measured activation energies of guests in films of TiN (205% of their size, with all of ours too high). Such measurements disagree widely, and a film may have open gaps between its grains. The perfect crystal's energy, from which a segregation energy counts, is corrected to a cell of 432 sites, by a method's own change there, or else by that of r²SCAN (or RPBE, for RPBE+D4). In MoSi2 and WSi2 a defect's energy can converge slowly with the cell's size. So a weak binding's sign may differ at a lower coverage. "}, {"for": ["(112)[1-10] symmetric tilt boundary"], "about": "r²SCAN forms and saddles in the DFT code, from a learned potential's search, with the other methods as single points on those structures, scaled to their own lattices. They're at 0 K, with one defect in a small periodic cell. Each migration barrier counts from the lowest state in its own cell, so a boundary that binds the mover can have a higher one than the crystal and still carry more. A migration barrier leaves out the cost of forming the defect. Antisites weren't sought beside a guest, while one of the host's own defects stands for any small group that was found with that atom less or more. Too few measurements could be compared to pass or fail our migration barriers in conducting compounds. The mean error of r²SCAN was 1.56 eV for 3 loosely measured activation energies of guests in films of TiN (205% of their size, with all of ours too high). Such measurements disagree widely, and a film may have open gaps between its grains. In MoSi2 and WSi2 a defect's energy can converge slowly with the cell's size. So a weak binding's sign may differ at a lower coverage. For Si sites at this twin the two cells' errors mostly cancel, so the perfect crystal's usual cell is kept. "}], "members": [{"member": "(103)[010] symmetric tilt boundary", "r²SCAN": -3.0, "PBEsol": -2.78, "RPBE": -2.6}, {"member": "(211) twin boundary", "r²SCAN": -1.89, "PBEsol": -1.75, "RPBE": -1.62}, {"member": "(112)[1-10] symmetric tilt boundary", "r²SCAN": -2.05, "PBEsol": -2.21, "RPBE": -1.89}, {"member": "(114)[1-10] symmetric tilt boundary", "r²SCAN": -3.75, "PBEsol": -3.78, "RPBE": -3.37}], "agreement": {"margin": 0.05, "all methods": {"on_each_member's_sign": {"agree": 4, "disagree": 0}, "on_each_pair's_order": {"agree": 6, "disagree": 0}}, "PBEsol against r²SCAN": {"on_each_member's_sign": {"agree": 4, "disagree": 0}, "on_each_pair's_order": {"agree": 6, "disagree": 0}, "mean_difference": 0.0425, "mean_absolute_difference_as_percent_of_the_mean_size": 5.1, "mean_absolute_difference_in_changes_between_members_as_percent_of_their_mean_size": 20.1}, "RPBE against r²SCAN": {"on_each_member's_sign": {"agree": 4, "disagree": 0}, "on_each_pair's_order": {"agree": 6, "disagree": 0}, "mean_difference": 0.302, "mean_absolute_difference_as_percent_of_the_mean_size": 11.3, "mean_absolute_difference_in_changes_between_members_as_percent_of_their_mean_size": 12.7}}}, {"quantity": "migration barrier in the easiest direction less the perfect crystal's, in eV"}, {"quantity": "activation energy of that mover's dilute flux in the easiest direction less the perfect crystal's, in eV (with the segregation energy counted)", "methods_and_checks": [{"for": ["(103)[010] symmetric tilt boundary", "(114)[1-10] symmetric tilt boundary"], "about": "r²SCAN forms and saddles in the DFT code, from a learned potential's search, with the other methods as single points on those structures, scaled to their own lattices. They're at 0 K, with one defect in a small periodic cell. Each migration barrier counts from the lowest state in its own cell, so a boundary that binds the mover can have a higher one than the crystal and still carry more. A migration barrier leaves out the cost of forming the defect. Antisites weren't sought beside a guest, while one of the host's own defects stands for any small group that was found with that atom less or more. Too few measurements could be compared to pass or fail our migration barriers in conducting compounds. The mean error of r²SCAN was 1.56 eV for 3 loosely measured activation energies of guests in films of TiN (205% of their size, with all of ours too high). Such measurements disagree widely, and a film may have open gaps between its grains. The perfect crystal's energy, from which a segregation energy counts, is corrected to a cell of 432 sites, by a method's own change there, or else by that of r²SCAN (or RPBE, for RPBE+D4). In MoSi2 and WSi2 a defect's energy can converge slowly with the cell's size. So a weak binding's sign may differ at a lower coverage. "}, {"for": ["(112)[1-10] symmetric tilt boundary"], "about": "r²SCAN forms and saddles in the DFT code, from a learned potential's search, with the other methods as single points on those structures, scaled to their own lattices. They're at 0 K, with one defect in a small periodic cell. Each migration barrier counts from the lowest state in its own cell, so a boundary that binds the mover can have a higher one than the crystal and still carry more. A migration barrier leaves out the cost of forming the defect. Antisites weren't sought beside a guest, while one of the host's own defects stands for any small group that was found with that atom less or more. Too few measurements could be compared to pass or fail our migration barriers in conducting compounds. The mean error of r²SCAN was 1.56 eV for 3 loosely measured activation energies of guests in films of TiN (205% of their size, with all of ours too high). Such measurements disagree widely, and a film may have open gaps between its grains. In MoSi2 and WSi2 a defect's energy can converge slowly with the cell's size. So a weak binding's sign may differ at a lower coverage. For Si sites at this twin the two cells' errors mostly cancel, so the perfect crystal's usual cell is kept. "}], "members": [{"member": "(103)[010] symmetric tilt boundary", "r²SCAN": -1.64, "PBEsol": -1.55, "RPBE": -1.4}, {"member": "(112)[1-10] symmetric tilt boundary", "r²SCAN": -1.19, "PBEsol": -1.11, "RPBE": -0.98}, {"member": "(114)[1-10] symmetric tilt boundary", "r²SCAN": -2.66, "PBEsol": -2.63, "RPBE": -2.3}], "agreement": {"margin": 0.05, "all methods": {"on_each_member's_sign": {"agree": 3, "disagree": 0}, "on_each_pair's_order": {"agree": 3, "disagree": 0}}, "PBEsol against r²SCAN": {"on_each_member's_sign": {"agree": 3, "disagree": 0}, "on_each_pair's_order": {"agree": 3, "disagree": 0}, "mean_difference": 0.0667, "mean_absolute_difference_as_percent_of_the_mean_size": 3.6, "mean_absolute_difference_in_changes_between_members_as_percent_of_their_mean_size": 4.1}, "RPBE against r²SCAN": {"on_each_member's_sign": {"agree": 3, "disagree": 0}, "on_each_pair's_order": {"agree": 3, "disagree": 0}, "mean_difference": 0.27, "mean_absolute_difference_as_percent_of_the_mean_size": 14.8, "mean_absolute_difference_in_changes_between_members_as_percent_of_their_mean_size": 10.2}}}]}